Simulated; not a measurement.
{"formula": "LaMgRhSn2", "space_group": "P4/nmm", "property": "orbital make-up of the electronic states", "method": {"name": "r²SCAN, with Löwdin's projections of the states", "program": "our DFT code", "known_error": "In our tests on 61 crystals, our DFT code and VASP agreed within 0.05 eV on a centre and 1 point on a share nine times in ten, but another choice of orbitals often changes a share by 10 to 60% of itself, and typically moves a centre by 0.1 eV, or by 0.3 for an early metal's d and 0.7 for a metal's p."}, "notes": ["Our DFT code projects the states on free atoms' orbitals, made orthogonal by Löwdin's method, and our own script averages over energy, so counts and shares are approximate.", "A shell's centre is the mean energy of the middle 80% of its filled states, over all its element's atoms, and its marks are the means around their 10% and 90% points. Its count includes its share of the bonds, so a formally empty shell has one too.", "Energies are from the Fermi level, and states are counted down to −12 eV, or −17 for La 5d, Sn 5s and Sn 5p. A shell may have gaps between its marks, so its centre is a mean and needn't be a level. Weight in a distant band can pull a mark far out, and the centre too.", "Densities of states are of both spins, and are converged to about 5%, except beside narrow peaks and in dips. Those at the Fermi level are averaged over about 0.1 eV, so beside a steep edge they take in its tail.", "The rest of the states lies in shells that aren't named, such as most elements' outer s, or in no orbital, as between the atoms. Most metals' empty p shells aren't projected on, so their neighbours' counts and shares take in part of that weight.", "The d shell of La is wide enough to take in part of the neighbours' states, so its weight in the filled states and at the Fermi level can be too high.", "The f shell of La is empty in the free atom, so its count is mixed in from other states, and its weight in the filled states and at the Fermi level depends much on the projection.", "These states are calculated without spin–orbit coupling, which would split Sn 5p."], "values": {"filled_shells": {"La 5d": {"electrons_per_atom": 2.1, "centre_eV": -2.17, "lower_mark_eV": -6.5, "upper_mark_eV": -0.4}, "La 4f": {"electrons_per_atom": 0.2, "centre_eV": -1.41, "lower_mark_eV": -4.1, "upper_mark_eV": -0.2}, "Rh 4d": {"electrons_per_atom": 8.5, "centre_eV": -2.37, "lower_mark_eV": -4.0, "upper_mark_eV": -1.0}, "Sn 5s": {"electrons_per_atom": 1.4, "centre_eV": -7.64, "lower_mark_eV": -9.1, "upper_mark_eV": -4.1}, "Sn 5p": {"electrons_per_atom": 3.1, "centre_eV": -2.56, "lower_mark_eV": -4.9, "upper_mark_eV": -0.6}}, "states_at_the_fermi_level_per_eV_per_atom": 0.42, "mean_states_per_eV_per_atom_in_ranges_from_the_fermi_level": {"−1.5 to 0 eV": 0.68, "−0.3 to 0 eV": 0.45, "0 to 0.3 eV": 0.36, "0 to 1.5 eV": 0.46}, "shares_at_the_fermi_level_percent": {"Sn 5p": 35, "La 5d": 27, "Rh 4d": 23, "La 4f": 4, "Sn 5s": 3, "the rest": 8}, "states_at_the_fermi_level_per_eV_per_atom_of_its_element": {"La 5d": 0.56, "La 4f": 0.087, "Rh 4d": 0.47, "Sn 5s": 0.032, "Sn 5p": 0.36}}, "structure": {"origin_choice": 2, "cell": {"a": 4.575, "c": 11.58}, "sites": [["La", "2c", 0.25, 0.25, 0.275], ["Mg", "2a", 0.75, 0.25, 0], ["Rh", "2c", 0.25, 0.25, 0.6164], ["Sn", "2b", 0.75, 0.25, 0.5], ["Sn", "2c", 0.25, 0.25, 0.8407]], "relaxed_in": "r²SCAN", "starting_structure": "a guess, made by putting other elements into another crystal's structure, and relaxing or resizing it with learned potentials"}, "ground_state": {"method": "r²SCAN", "program": "our DFT code", "energy_above_hull_meV_per_atom": 0, "magnetic_order": "none"}, "notes_on_the_results": {"notes": ["Within 1.5 eV of the Fermi level the density of states, per eV and atom and averaged over about 0.1 eV, is highest (0.98) at −1.40 eV. Within 1.5 eV of the Fermi level it is lowest (0.29) at +0.40 eV."]}, "run_times": {"this_property": ["Our DFT code, r²SCAN single point with density of states (10 atoms, 192 k-points, 1,176-point k-mesh for the density of states): 21 s on 16 vCPUs (AMD EPYC)."]}}